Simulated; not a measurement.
{"formula": "SbTeAt", "space_group": "C2/m", "property": "Bader charges", "method": {"name": "r²SCAN+rVV10, with Bader's analysis of the density", "program": "our DFT code", "known_error": "In our tests on over 100 crystals, our DFT code's and VASP's mean charges of an element differed by 0.01 e in the median, and by about 0.3 e at most, in perchlorates, where our DFT code's match a calculation with all the electrons."}, "notes": ["A Bader charge is not an oxidation state: in a salt it's usually smaller, and in an alloy it also counts how the atoms share the space.", "Our own script averages the atoms' charges, and gives any maximum of the density on a bond between two like atoms of a non-metal or metalloid to those atoms.", "The values leave out spin–orbit coupling.", "The remaining notes are on the crystal's structure and ground state.", "Nearly all the compounds of At from which the hull is built are copies of like elements' compounds, so a missing competing phase is likelier than usual.", "Spin–orbit coupling, left out unless a result names it, is strong in At. In our r²SCAN tests it raised four astatides' formation energies by 0.2 eV per At atom, lowered KAtF₄'s by as much, and narrowed the astatides' gaps by up to 0.9 eV.", "The ground state's two gaps alone don't show whether spin–orbit coupling has inverted the bands.", "Without spin–orbit coupling, a narrow gap in r²SCAN+rVV10 of a compound of Sb, Te, Hg or Tl can be too wide as well as too narrow.", "With spin–orbit coupling a gap in r²SCAN+rVV10 is usually too narrow, unless the bands are inverted, so it needn't be nearer the real one than the gap without."], "structure": {"cell": {"a": 14.016, "b": 4.291, "c": 9.506, "beta": 129.27}, "sites": [["Sb", "4i", 0.1331, 0, 0.258], ["Te", "4i", 0.1768, 0, 0.5931], ["At", "4i", 0.4153, 0, 0.1334]], "relaxed_in": "r²SCAN+rVV10", "starting_structure": "a guess, made by putting other elements into another crystal's structure, with its cell estimated from like compounds, by learned potentials and a fit to DFT's volumes"}, "values": {"mean_charges_e": {"Sb": 0.65, "Te": -0.29, "At": -0.36}, "mean_basin_volumes_Å3": {"Sb": 26.6, "Te": 37.9, "At": 46.2}}, "ground_state": {"method": "r²SCAN+rVV10", "program": "our DFT code", "energy_above_hull_meV_per_atom": 0, "magnetic_order": "none"}, "run_times": {"this_property": ["Our DFT code, r²SCAN+rVV10 single point with Bader charges (6 atoms, 200 k-points): 27 s on 4 vCPUs (Intel Xeon)."]}}